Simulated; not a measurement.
{"formula": "ScTiCo4Al2", "space_group": "P4/mmm", "property": "magnetocrystalline anisotropy and orbital moments", "method": {"name": "r²SCAN with spin–orbit coupling, in the projected form, by second variation, summed by tetrahedra, without the spins' canting", "program": "dft", "known_error": "On 20 ferromagnetic metals in our tests, given their measured structures and orders, it had the measured easy direction for 16 and the anisotropy constant within a factor of two for 10, but another order can reverse its sign. r²SCAN has no unique form for spins that can tilt. On 60 random magnets with small cells, in the DFT code but with smearing, older PAW data and coarser k-meshes, the spin–orbit part in its multicollinear form, which we trust less, differed from the projected form's by a median of 21%, and had the other sign for 6."}, "notes": ["The anisotropy is for 0 K, and includes the dipolar energy. We haven't tested the orbital moments against measurements.", "The remaining notes are on the crystal's structure and ground state.", "r²SCAN can give a metal moments that are too large, or that the real one lacks, and can choose the wrong order."], "caution": "The crystal's structure or ground state is in some doubt; see the notes after the results.", "values": {"anisotropy_constant_MJ_per_m3": 0.021, "anisotropy_energy_meV_per_magnetic_atom": 0.0034, "easy_axis": "[1 −1 0]", "hard_axis": "[110]", "direction_is_clear_of_the_k_point_error": false, "orbital_moments_μB": {"spins along [1 −1 0]": {"Co": 0.036}, "spins along c": {"Co": 0.036}}}, "structure": {"cell": {"a": 4.145, "c": 5.949}, "sites": [["Sc", "1a", 0, 0, 0], ["Ti", "1d", 0.5, 0.5, 0.5], ["Co", "4i", 0, 0.5, 0.2609], ["Al", "1b", 0, 0, 0.5], ["Al", "1c", 0.5, 0.5, 0]], "relaxed_in": "r²SCAN", "starting_structure": "a guess, made by putting other elements into another crystal's structure, and relaxing or resizing it with learned potentials"}, "ground_state": {"method": "r²SCAN", "program": "dft", "energy_above_hull_meV_per_atom": 0, "magnetic_order": "antiferromagnetic"}, "notes_on_the_results": {"notes": ["In the calculated order, spins are parallel out to 2.84 Å, and opposed in half of the Co–Co pairs at 2.93 Å and in none at 3.10 Å. The real crystal's pattern can be another.", "Spin–orbit coupling is added to the collinear state by second variation. In r²SCAN the spin moments within atomic spheres are Co ±1.02 μB.", "The easiest direction comes out as [1 −1 0]. Spins along c cost 0.0034 meV per magnetic atom more, and along [110], the hardest, 0.0851. The barrier between the first two is K = 0.021 MJ/m³, to within about 0.018 from the k-points and how they are summed. K is too near its error, so which direction is easier isn't settled. The order has less symmetry than the crystal, and these directions are for one of its domains.", "In meV per magnetic atom, the energy along c less that along [1 −1 0] is made of +0.0032 from spin–orbit coupling in second variation with smearing, +0.0002 from removing the smearing and +0.0000 from the dipolar fields between the atoms (without a sample's shape). Half the change in each element's spin–orbit energy is Sc +0.0001, Ti −0.0002, Co +0.0032, Al +0.0000. That splits what two elements cause together equally between them, and would add up to the first part if second order were exact.", "Orbital moments are means over a site's atoms, projected on orthogonalised (Löwdin) atomic orbitals, in second variation, and positive where parallel to the atom's spin.", "The dipolar part is summed over the spin density of the run without spin–orbit coupling. It leaves out each atom's field on itself, taking an atom to be all the points that lie nearest to it.", "In its projected form, r²SCAN sees the spin density only along the direction that is being tested, so a tilt of the spins away from that direction has no exchange field. Symmetry lets the spins cant when they lie along some of these directions. The projected form leaves out the energy of that canting, which can exceed the whole anisotropy, and reverse its sign.", "The finest k-mesh has 2,000 points. The directions' energies are summed on it by tetrahedra, which have no smearing but converge more slowly with the k-mesh. The density, the spin and orbital moments and the elements' shares have a Gaussian smearing of 0.1 eV. The PAW data and the cutoff, of 561 eV, are the defaults of the DFT code.", "The remaining notes are on the crystal's structure and ground state.", "In its magnetic order, a distortion strains the crystal by up to 1.1%, which is averaged out in the structure that is given."]}, "run_times": {"this_property": ["r²SCAN single point (16 atoms, 250 k-points, spin-polarised): 50 s on 8 vCPUs (Intel Xeon).", "NumPy and SciPy, dipolar sum over the spin density: 10 s on 8 vCPUs (Intel Xeon).", "r²SCAN single point with force-theorem magnetic anisotropy, continued from the converged state (16 atoms, 250 k-points, 2,000-point k-mesh for the non-self-consistent bands, spin-polarised): 11 min on 8 vCPUs (Intel Xeon).", "Together these used 94 vCPU-minutes."]}}